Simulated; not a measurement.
{"material": "Fm-3m KI(100) on R-3c AlF₃(01-12)", "family": "junctions of semiconductors and insulators", "design": {"substrate": "AlF3", "film": "KI", "fit": 1}, "method": "One abrupt interface between two stoichiometric slabs in vacuum, at 0 K, with the film strained to the substrate. Indices are on the axes of each space group's standard setting. Each crystal was relaxed beforehand in r²SCAN+rVV10 in VASP. The learned potential PET-MAD ranked its faces and endings, and with D3 chose the arrangement, and but for magnetic metals and some other magnets set the film's thinning and inner displacements and each slab's far face, which DFT holds as they are. r²SCAN+rVV10 in our DFT code (PAW, 480 eV, dipole correction) relaxed up to 6 Å on each side of the interface, and the same atoms of each slab alone, for up to three pairs of endings. The values are those of the pair with the highest work of separation less the cost of its two cuts, which is the potential's less what the bare slabs gain in DFT. Band edges are those of the unstrained bulk crystals in HSE06, plus any spin–orbit shift from r²SCAN in VASP, lined up by the atoms' potentials in each slab's middle, and followed to the interface along any field there.", "check_against_measurements": {"summary": "The valence offsets were compared with published measurements on 103 pairs, whatever face was measured, and the conduction offsets on 40, many of them derived from measured gaps. They were 0.91 and 0.93 eV off (root mean square). Half of the valence offsets were within 0.38 eV, but 19 missed by over 1 eV, and the worst by 3.9 eV. Sorted afterwards, those with a face that is said to be made neutral by a partly filled plane, or with a warning of a field, did no better than predicting no change, and those with a gap of over 6 eV were about 1.2 eV off. The work and the dipole are unchecked. About a fifth of the library was added after this comparison: most of its magnets, ordered alloys and semimetals, every crystal of over 24 atoms, and those with Pr, Nd or a noble gas.", "properties": {"valence offset": {"bar": "missed, with a mean error in a change of 0.92 eV, against a bar of 0.35 and 1.76 for predicting no change", "least_change_taken_as_resolved": "0.95 eV"}, "conduction offset": {"bar": "missed, with a mean error in a change of 0.70 eV, against a bar of 0.35 and 1.42 for predicting no change", "least_change_taken_as_resolved": "0.95 eV"}}}, "known_limit": "Our DFT code often warns that a k-mesh, which is shifted off Γ, lacks the crystal's symmetry. For 107 bulk crystals with that warning, the HSE06 gaps were within 0.1 eV of VASP's. Its effect on the slabs is untested.", "warnings": ["Nothing tests how far the two crystals would react in time, or whether this interface could be grown. Other faces, endings or oxygen contents can give very different values."], "caution": "Some of these results are doubtful; see the notes after them.", "substrate": {"formula": "AlF3", "space_group": "R-3c", "lattice_lengths_A": [4.795, 4.795, 12.48], "face": "(01-12)", "cells_in_the_ending": 1, "outer_planes_before_relaxing": "F, F₂ at 1.4 Å, Al₂ at 1.7 Å, F₂ at 2.1 Å (the cut goes through a plane of F₂, and leaves it partly filled, with F)", "on_the_relaxed_bare_face": "each element's outermost atom lies at a depth of 0.0 Å for F and 1.6 Å for Al", "hse06_gap_eV": 10.75, "r2scan_rvv10_gap_without_spin_orbit_coupling_eV": 9.22, "spin_orbit_coupling_included": false, "bare_ionisation_energy_eV": 13.55, "bare_electron_affinity_eV": 2.8}, "film": {"formula": "KI", "space_group": "Fm-3m", "lattice_lengths_A": [7.013, 7.013, 7.013], "face": "(100)", "cells_in_the_ending": 1, "outer_planes_before_relaxing": "KI, KI at 3.5 Å", "on_the_relaxed_bare_face": "each element's outermost atom lies at a depth of 0.0 Å for I and 0.1 Å for K", "note": "The lattice lengths are the unstrained crystal's, and the bare levels the strained film's.", "hse06_gap_eV": 4.71, "r2scan_rvv10_gap_without_spin_orbit_coupling_eV": 4.57, "spin_orbit_coupling_included": true, "bare_ionisation_energy_eV": 5.91, "bare_electron_affinity_eV": 1.2}, "fit": "1 cell of KI(100) on 1 of AlF₃(01-12), with [01-1] along [2-1-10], in 24.0 Å² and 60 atoms; the film is strained by +0.8% and −3.3% in the plane and +0.4% along its normal", "values": {"valence_offset_eV": 5.35, "conduction_offset_eV": -0.69, "work_of_separation_J_per_m2": 0.47, "shortest_distance_across_A": 2.4, "interface_dipole_eV": -2.3, "alignment": "straddling (type I), with the lower conduction edge in KI and the higher valence edge in KI"}, "standard_errors": {}, "definitions": {"valence_offset_eV": "The film's valence edge less the substrate's.", "conduction_offset_eV": "The film's conduction edge less the substrate's.", "work_of_separation_J_per_m2": "The energy to part the interface into two relaxed slabs, with the film still strained.", "shortest_distance_across_A": "The shortest distance between an atom of the substrate and one of the film.", "interface_dipole_eV": "How far joining raises the film's levels against the substrate's, from where a common vacuum level puts them."}, "search": ["the learned potential PET-MAD, with D3's dispersion, relaxed 32 placings, and has a work of separation of 0.53 J/m² for this one", "AlF₃ ends, before relaxing and in one cell of its face, in F, F₂ at 1.4 Å, Al₂ at 1.7 Å, F₂ at 2.1 Å (the cut goes through a plane of F₂, and leaves it partly filled, with F)", "KI ends, before relaxing and in one cell of its face, in KI, KI at 3.5 Å"], "other_endings": [], "bonding": "shortest distance across 2.40 Å (K–F, the film's atom first); contacts within 1.17 times their covalent radii and 0.7 Å of both atoms' shortest: K–F 4.2 per nm² at 2.40 Å", "structure": {"cell_A": [[4.795, 0.0, 0.0], [0.0, 4.997, 0.0], [0.0, 0.0, 53.76]], "symbols": "F F F Al Al F F F F F F Al Al F F F F F F Al Al F F F F F F Al Al F F F F F F Al Al F F F F F F Al Al F F F K I K I K I K I K I K I", "substrate_atoms": 48, "positions_from_the_learned_potential_A": [[4.31, 1.12, 6.57], [1.52, 2.05, 7.95], [1.11, 4.5, 7.9], [0.03, 0.99, 8.15], [2.39, 3.46, 8.5], [3.43, 4.88, 8.62], [3.85, 2.48, 8.66], [1.85, 3.39, 10.15], [0.47, 0.88, 10.01], [3.83, 4.3, 11.44], [3.35, 1.81, 11.45], [2.4, 3.29, 11.85], [0.01, 0.79, 11.77], [0.96, 2.27, 12.16], [1.44, 4.77, 12.16], [4.31, 0.69, 13.54], [2.88, 3.19, 13.54], [1.44, 1.61, 14.92], [0.96, 4.11, 14.92], [4.8, 0.59, 15.27], [2.4, 3.09, 15.27], [3.35, 4.57, 15.62], [3.84, 2.07, 15.62], [1.91, 2.99, 17.0], [0.48, 0.49, 17.0], [3.84, 3.91, 18.38], [3.35, 1.41, 18.38], [2.4, 2.89, 18.73], [4.8, 0.4, 18.73], [0.96, 1.88, 19.08], [1.44, 4.38, 19.08], [4.31, 0.3, 20.46], [2.88, 2.8, 20.46], [1.46, 1.21, 21.84], [0.97, 3.69, 21.85], [0.01, 0.19, 22.15], [2.42, 2.69, 22.2], [3.37, 4.18, 22.56], [3.86, 1.67, 22.56], [1.95, 2.59, 23.99], [0.55, 0.1, 23.87], [3.81, 3.58, 25.38], [3.36, 0.98, 25.36], [2.38, 2.5, 25.77], [0.03, 0.02, 25.52], [0.9, 1.45, 26.05], [1.35, 3.99, 26.08], [2.86, 2.4, 27.39], [4.6, 4.95, 47.13], [2.2, 2.45, 47.19], [2.21, 2.45, 43.67], [4.6, 4.95, 43.65], [4.6, 4.94, 40.15], [2.2, 2.44, 40.15], [2.2, 2.44, 36.63], [4.6, 4.94, 36.63], [4.59, 4.93, 32.96], [2.19, 2.44, 33.21], [2.11, 2.42, 29.74], [4.53, 4.92, 29.44]], "relaxed_positions_A": [[4.31, 1.12, 6.57], [1.52, 2.05, 7.95], [1.11, 4.5, 7.9], [0.03, 0.99, 8.15], [2.39, 3.46, 8.5], [3.43, 4.88, 8.62], [3.85, 2.48, 8.66], [1.85, 3.39, 10.15], [0.47, 0.88, 10.01], [3.83, 4.3, 11.44], [3.35, 1.81, 11.45], [2.4, 3.29, 11.85], [0.01, 0.79, 11.77], [0.96, 2.27, 12.16], [1.44, 4.77, 12.16], [4.31, 0.69, 13.54], [2.88, 3.19, 13.54], [1.44, 1.61, 14.92], [0.96, 4.11, 14.92], [4.8, 0.59, 15.27], [2.4, 3.09, 15.27], [3.35, 4.57, 15.62], [3.84, 2.07, 15.62], [1.91, 2.99, 17.0], [0.48, 0.49, 17.0], [3.84, 3.91, 18.38], [3.35, 1.41, 18.38], [2.4, 2.89, 18.73], [4.8, 0.4, 18.73], [0.96, 1.88, 19.08], [1.44, 4.38, 19.08], [4.31, 0.3, 20.46], [2.88, 2.8, 20.46], [1.45, 1.22, 21.83], [0.96, 3.7, 21.84], [0.01, 0.2, 22.17], [2.41, 2.7, 22.21], [3.37, 4.18, 22.54], [3.85, 1.68, 22.54], [1.95, 2.6, 23.96], [0.52, 0.1, 23.88], [3.82, 3.57, 25.35], [3.35, 0.99, 25.33], [2.39, 2.5, 25.74], [0.01, 0.02, 25.57], [0.9, 1.47, 26.01], [1.37, 3.99, 26.03], [2.86, 2.4, 27.35], [4.58, 4.93, 46.97], [2.18, 2.44, 47.03], [2.18, 2.44, 43.51], [4.58, 4.94, 43.49], [4.57, 4.93, 40.0], [2.17, 2.43, 40.0], [2.17, 2.43, 36.47], [4.57, 4.93, 36.47], [4.55, 4.92, 32.86], [2.16, 2.42, 33.03], [2.07, 2.41, 29.61], [4.52, 4.91, 29.04]], "largest_force_eV_per_A": 0.056}, "notes_on_the_results": {"warnings": ["AlF₃'s bare levels, and so the dipole, are those of its partly filled plane, and may be far from a real surface's. So may the line-up, where the crystals hardly bond."]}, "run_times": ["structure search with the learned potential PET-MAD and D3 (60 atoms): 185 s on 16 vCPUs (AMD EPYC).", "r²SCAN+rVV10 potentials and edges of a bulk crystal in our DFT code, 2 runs (2 to 8 atoms): 4 to 9 s each on 16 vCPUs (AMD EPYC).", "HSE06 band edges of a bulk crystal in our DFT code, 2 runs (2 to 8 atoms): 7 to 10 s each on 16 vCPUs (AMD EPYC, Intel Xeon).", "r²SCAN+rVV10 relaxation of a slab in our DFT code, 3 runs (12 to 60 atoms): 21 to 153 s each on 16 vCPUs (AMD EPYC).", "r²SCAN+rVV10 single point of a slab in our DFT code, 3 runs (12 to 60 atoms): 15 to 51 s each on 16 vCPUs (AMD EPYC, Intel Xeon)."]}